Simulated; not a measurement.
{"property": "how strain changes a point defect's energies", "host": "zinc-blende GaAs", "formula": "GaAs", "defect": "Cu on a site of Ga paired with a vacancy of As", "symbol": "Cu_Ga–v_As", "method": "Plane-wave PAW DFT, in a supercell of 256 sites with one k-point away from Γ, Gaussian smearing of 0.01 eV and no symmetry, at 0 K and without vibrations, dispersion or spin–orbit coupling. Each charge starts from its own lowest site, structure and spin, which a search of many sites, rebonded shapes and random moves had found in r²SCAN and HSE06, without strain and with an older build. Other low shapes or spins were tried again here, and any that came lower was taken. HSE06 relaxed the atoms to 0.005 eV/Å without strain, and to 0.01 at each strain of the series. DD-r²SCAN and r²SCAN each moved the atoms again, without strain. Each method has its own lattice and elastic constants, and its cutoff's middle is 390 eV in HSE06, 450 eV in DD-r²SCAN and 450 eV in r²SCAN. DD-r²SCAN is a dielectric-dependent global hybrid on r²SCAN, whose 8.6% of exact exchange is the inverse of r²SCAN's optical permittivity. G₀W₀ gives only the slope of the host's gap, on r²SCAN's orbitals and lattice and among 6×6×6 k-points, and warned that its gap or screening isn't converged. Each relaxed cell was searched for lower electronic states. A strained one starts from the unstrained structure and magnetic order, so another form may come lower under strain. Dipoles come from the stress less the perfect supercell's, averaged over the defect's own symmetry. Charged formation energies have Kumagai and Oba's correction, with r²SCAN's static permittivity and its slope in the strain. Their dipoles take the band edge's own slope, in place of the program's estimated offset.", "known_error": "Against measurements, and as a share of their mean size, HSE06 missed the volumes of 12 dopants in Si, Ge, GaAs and diamond by 20% on average, the pressure shifts of 16 levels in Si, Ge, GaAs and InP by 19%, and the traceless dipoles of 6 defects in Si and diamond by 26%, with every clear sign right. Most of those levels' shifts are largely the band's own. No other host was checked, and so no oxide or nitride.", "definitions": "Strain and stress are positive in tension. The conventional cell's a lies along x and its b in the plane of x and y, and tensors are listed as xx, yy, zz, yz, xz and xy. The elastic dipole is minus the formation energy's slope in the strain, with the atoms' chemical potentials fixed. The relaxation volume is that energy's slope in the pressure, where 1 Å³ is 6.24 meV/GPa. It's the crystal's change of volume at a fixed number of sites. An atom's listed neighbours are only its nearest, and may leave out bonds that are over about a tenth longer. So these volumes and the series leave out the new site that a vacancy's atom may take elsewhere, which its formation volume and enthalpy would include. A charged defect's values depend on where its electrons go, and have the Fermi level tied to the valence band's top unless they name the conduction band. Where a strain splits either edge, dipoles and slopes take its mean, while the series takes the highest valence state and the lowest conduction one. Under biaxial strain the crystal is a film on the named plane with a free face, and under uniaxial stress a bar along the named direction with free sides, both by linear elasticity. Slopes are for the printed orientation under each equivalent plane or direction. The series takes at each sign the one that lowers the energy most, as if the defect could turn. Each charge is oriented and turned by itself, so the difference of two charges' printed slopes needn't be a level's.", "notes": ["By the search it can also take the charge -3, at which it wasn't strained."], "host_crystal": {"space_group": "F-43m", "a_b_c_Å": {"HSE06": [5.684, 5.684, 5.684], "DD-r²SCAN": [5.658, 5.658, 5.658], "r²SCAN": [5.668, 5.668, 5.668]}, "volume_per_atom_Å3": {"HSE06": 22.95, "DD-r²SCAN": 22.64, "r²SCAN": 22.76}, "bulk_modulus_GPa": {"HSE06": 72, "DD-r²SCAN": 75, "r²SCAN": 72}, "elastic_constants_in_HSE06_GPa": {"C11": 117, "C12": 50, "C44": 60}, "band_gap_eV": {"HSE06": 1.28, "DD-r²SCAN": 1.4, "r²SCAN": 0.96}, "gap_under_pressure_meV_per_GPa": {"HSE06": 117.0, "DD-r²SCAN": 113.9, "r²SCAN": 110.7, "G₀W₀": 123.9}, "dipole_to_add_per_unit_charge_for_the_conduction_band_in_HSE06_eV": [8.4, 8.4, 8.4, 0.0, 0.0, 0.0]}, "states": [{"charge": 1, "net_spin_μB": 0, "structure_in_HSE06": {"point_group_within_0.04_Å": "3m", "in_words": "One Cu has 3 As at 2.32 Å, and lies 0.41 Å from a site of Ga, which in the perfect crystal has 4 neighbours at a mean 2.46 Å. A site of As, which in the perfect crystal has 4 neighbours at a mean 2.46 Å, is empty, with 1 Cu at 2.88 Å and 3 Ga at 3.00 Å from its middle. The host's other largest moves are Ga by 0.54 Å, Ga by 0.54 Å and Ga by 0.54 Å.", "nearest_atoms_Å": ["Cu -0.83 -0.83 0.83", "As -1.97 -1.97 -0.83", "As 0.83 -1.97 1.97", "As -1.97 0.83 1.97", "Ga 2.55 2.55 0.93", "Ga 2.55 -0.93 -2.55", "Ga -0.93 2.54 -2.55"]}, "Bader_charges_and_volumes_in_HSE06": "Cu +0.17 e and 20.9 Å³; the perfect host's As -0.82 e and 29.4 Å³; the perfect host's Ga +0.82 e and 16.5 Å³", "elastic_dipole_eV": {"HSE06": [6.6, 6.6, 6.6, 1.8, 1.8, -1.8], "DD-r²SCAN": [6.1, 6.1, 6.1, 1.8, 1.8, -1.8], "r²SCAN": [5.9, 5.9, 5.9, 1.7, 1.7, -1.7]}, "relaxation_volume_Å3": {"HSE06": 14.6, "DD-r²SCAN": 13.1, "r²SCAN": 13.0}, "relaxation_volume_with_the_Fermi_level_at_the_conduction_band_Å3": {"HSE06": 33.3, "DD-r²SCAN": 31.3, "r²SCAN": 30.7}, "slopes_of_the_formation_energy": {"meV_per_%_of_biaxial_strain": {"(0 0 1), (0 1 0), (1 0 0)": {"HSE06": -75, "DD-r²SCAN": -70, "r²SCAN": -67}}, "meV_per_%_of_strain_under_uniaxial_stress": {"[1 1 0], [1 0 -1], [0 1 -1]": {"HSE06": -19, "DD-r²SCAN": -16, "r²SCAN": -16}, "[1 -1 0], [0 1 1], [1 0 1]": {"HSE06": -55, "DD-r²SCAN": -52, "r²SCAN": -50}}}}, {"charge": -1, "net_spin_μB": 0, "structure_in_HSE06": {"point_group_within_0.04_Å": "m", "in_words": "One Cu has 3 As at 2.33 Å, and lies 0.32 Å from a site of Ga, which in the perfect crystal has 4 neighbours at a mean 2.46 Å. A site of As, which in the perfect crystal has 4 neighbours at a mean 2.46 Å, is empty, with 2 Ga at 2.00 Å, 1 Cu at 2.78 Å and 1 Ga at 2.86 Å from its middle. The host's other largest moves are Ga by 0.54 Å, Ga by 0.54 Å and Ga by 0.40 Å.", "nearest_atoms_Å": ["Cu 0.80 0.80 0.81", "Ga -2.15 0.26 -1.83", "Ga -2.15 -1.83 0.26", "As 2.01 1.99 -0.79", "As 2.01 -0.79 1.99", "As -0.80 2.00 2.00", "Ga 0.87 -2.45 -2.45"]}, "Bader_charges_and_volumes_in_HSE06": "Cu +0.17 e and 19.8 Å³", "elastic_dipole_eV": {"HSE06": [-3.1, -8.0, -8.0, 4.4, -1.2, -1.2], "DD-r²SCAN": [-3.7, -8.5, -8.5, 4.4, -1.2, -1.2], "r²SCAN": [-4.0, -8.5, -8.5, 4.1, -1.1, -1.1]}, "relaxation_volume_Å3": {"HSE06": -14.2, "DD-r²SCAN": -14.8, "r²SCAN": -15.4}, "relaxation_volume_with_the_Fermi_level_at_the_conduction_band_Å3": {"HSE06": -32.9, "DD-r²SCAN": -33.0, "r²SCAN": -33.2}, "slopes_of_the_formation_energy": {"meV_per_%_of_biaxial_strain": {"(0 0 1), (0 1 0)": {"HSE06": 43, "DD-r²SCAN": 49, "r²SCAN": 52}, "(1 0 0)": {"HSE06": 134, "DD-r²SCAN": 139, "r²SCAN": 135}}, "meV_per_%_of_strain_under_uniaxial_stress": {"[1 1 0], [1 0 1]": {"HSE06": 33, "DD-r²SCAN": 36, "r²SCAN": 37}, "[1 -1 0], [1 0 -1]": {"HSE06": 9, "DD-r²SCAN": 12, "r²SCAN": 14}, "[0 1 1]": {"HSE06": 20, "DD-r²SCAN": 24, "r²SCAN": 24}, "[0 1 -1]": {"HSE06": 110, "DD-r²SCAN": 113, "r²SCAN": 108}}}}], "levels": [{"transition": "(+1/-1)", "above_the_valence_band_eV": {"HSE06": 0.56, "DD-r²SCAN": 0.46, "r²SCAN": 0.26}, "growth_of_its_distance_from_the_valence_band_meV_per_GPa": {"HSE06": -90, "DD-r²SCAN": -87, "r²SCAN": -89}, "growth_of_its_distance_from_the_conduction_band_meV_per_GPa": {"HSE06": 207, "DD-r²SCAN": 201, "r²SCAN": 199}}], "agreement_of_the_methods": "Each of the defect's volumes and slopes has 3 methods. Of the 15 that aren't close to zero, they agree on every sign, and their range is a median 9% of the largest size. They agree on the order of the charges' volumes.", "series_in_HSE06": {"hydrostatic_pressure": {"volume_change_%": [-1.5, 0.0, 1.5], "pressure_GPa": [1.12, 0.0, -1.04], "band_gap_eV": [1.413, 1.285, 1.158], "charge_+1": {"change_in_formation_energy_meV": [94, 0, -100], "the_same_at_the_conduction_band_meV": [222, 0, -227], "mean_distance_from_Cu_to_its_3_nearest_As_Å": [2.308, 2.318, 2.328], "mean_distance_from_an_empty_site_of_As_to_its_neighbours_Å": [2.931, 2.969, 3.004]}, "charge_-1": {"change_in_formation_energy_meV": [-106, 0, 84], "mean_distance_from_Cu_to_its_3_nearest_As_Å": [2.32, 2.327, 2.335], "mean_distance_from_an_empty_site_of_As_to_its_neighbours_Å": [2.363, 2.413, 2.46]}, "(+1/-1)_above_the_valence_band_eV": [0.459, 0.559, 0.651]}, "biaxial_strain_on_(0 0 1)_unless_another_is_named": {"strain_%": [-2.0, -1.0, 0.0, 1.0, 2.0], "stress_GPa": [-2.67, -1.29, 0.0, 1.2, 2.32], "volume_change_per_unit_strain": 1.15, "band_gap_eV": [1.392, 1.342, 1.285, 1.114, 0.947], "rise_of_the_valence_top_beyond_its_mean_slope_meV": [82, 39, 0, 72, 141], "what_spin–orbit_coupling_would_add_to_that_rise_meV": [1, 1, 0, -29, -48], "charge_+1": {"change_in_formation_energy_meV": [180, 101, 0, -15, -54], "the_same_at_the_conduction_band_meV": [287, 159, 0, -185, -391], "mean_distance_from_Cu_to_its_3_nearest_As_Å": [2.304, 2.311, 2.318, 2.326, 2.334], "mean_distance_from_an_empty_site_of_As_to_its_neighbours_Å": [2.912, 2.94, 2.969, 2.996, 3.023]}, "charge_-1": {"plane": ["(1 0 0)", "(1 0 0)", null, "(0 0 1)", "(0 0 1)"], "change_in_formation_energy_meV": [-412, -188, 0, -42, -104], "mean_distance_from_Cu_to_its_3_nearest_As_Å": [2.315, 2.321, 2.327, 2.333, 2.341], "mean_distance_from_an_empty_site_of_As_to_its_neighbours_Å": [2.368, 2.389, 2.413, 2.456, 2.491]}, "(+1/-1)_above_the_valence_band_eV": [0.263, 0.414, 0.559, 0.545, 0.534]}, "uniaxial_stress_along_[1 1 0]_unless_another_is_named": {"strain_%": [-1.0, 0.0, 1.0], "stress_GPa": [-1.25, 0.0, 1.19], "volume_change_per_unit_strain": 0.56, "band_gap_eV": [1.27, 1.285, 1.2], "rise_of_the_valence_top_beyond_its_mean_slope_meV": [59, 0, 34], "what_spin–orbit_coupling_would_add_to_that_rise_meV": [-24, 0, -7], "charge_+1": {"direction": ["[1 1 0]", null, "[1 -1 0]"], "change_in_formation_energy_meV": [71, 0, -26], "the_same_at_the_conduction_band_meV": [57, 0, -111], "mean_distance_from_Cu_to_its_3_nearest_As_Å": [2.317, 2.318, 2.324], "mean_distance_from_an_empty_site_of_As_to_its_neighbours_Å": [2.954, 2.969, 2.981]}, "charge_-1": {"direction": ["[0 1 -1]", null, "[1 -1 0]"], "change_in_formation_energy_meV": [-177, 0, -32], "mean_distance_from_Cu_to_its_3_nearest_As_Å": [2.321, 2.327, 2.333], "mean_distance_from_an_empty_site_of_As_to_its_neighbours_Å": [2.414, 2.413, 2.435]}, "(+1/-1)_above_the_valence_band_eV": [0.435, 0.559, 0.556]}}, "run_times": ["r²SCAN relaxation and search for lower states of the perfect supercell, in the DFT code (256 atoms): 281 s on 32 vCPUs (AMD EPYC).", "r²SCAN relaxation, in the DFT code, 4 runs (255 atoms): 277 to 661 s each on 16 vCPUs (AMD EPYC).", "HSE06 relaxation and search for lower states of the perfect supercell, in the DFT code (256 atoms): 90 s on one H200.", "HSE06 relaxation and search for lower states, in the DFT code, 2 runs (255 atoms): 103 to 107 s each on one H200.", "HSE06 relaxations and searches for lower states under strain of the perfect supercell, in the DFT code, 6 runs (256 atoms): 166 to 311 s each on one H200.", "HSE06 relaxations and searches for lower states under strain, in the DFT code, 2 runs (255 atoms): 740 to 785 s each on one H200.", "DD-r²SCAN relaxation and search for lower states of the perfect supercell, in the DFT code (256 atoms): 122 s on one H200.", "DD-r²SCAN relaxation and search for lower states, in the DFT code, 2 runs (255 atoms): 134 to 155 s each on one H200.", "r²SCAN relaxation and search for lower states, in the DFT code, 2 runs (255 atoms): 585 to 1,113 s each on 32 vCPUs (AMD EPYC)."]}